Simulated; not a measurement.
{"formula": "LuSeAt", "space_group": "Pmmn", "property": "Bader charges", "method": {"name": "r²SCAN+rVV10, with Bader's analysis of the density", "program": "our DFT code", "known_error": "In our tests on over 100 crystals, our DFT code's and VASP's mean charges of an element differed by 0.01 e in the median, and by about 0.3 e at most, in perchlorates, where our DFT code's match a calculation with all the electrons."}, "notes": ["A Bader charge is not an oxidation state: in a salt it's usually smaller, and in an alloy it also counts how the atoms share the space.", "Our own script averages the atoms' charges, and gives any maximum of the density on a bond between two like atoms of a non-metal or metalloid to those atoms.", "The values leave out spin–orbit coupling.", "The remaining notes are on the crystal's structure and ground state.", "Nearly all the compounds of At from which the hull is built are copies of like elements' compounds, so a missing competing phase is likelier than usual.", "Spin–orbit coupling, left out unless a result names it, is strong in At. In our r²SCAN tests it raised four astatides' formation energies by 0.2 eV per At atom, lowered KAtF₄'s by as much, and narrowed the astatides' gaps by up to 0.9 eV.", "The gap in r²SCAN+rVV10 is typically 20 to 30% too narrow, by our tests.", "With spin–orbit coupling a gap in r²SCAN+rVV10 is usually too narrow, so it needn't be nearer the real one than the gap without."], "structure": {"origin_choice": 2, "cell": {"a": 4.156, "b": 5.517, "c": 9.134}, "sites": [["Lu", "2a", 0.25, 0.25, 0.1174], ["Se", "2b", 0.25, 0.75, 0.088], ["At", "2b", 0.25, 0.75, 0.6362]], "relaxed_in": "r²SCAN+rVV10", "starting_structure": "a guess, made by putting other elements into another crystal's structure, with its cell estimated from like compounds, by learned potentials and a fit to DFT's volumes"}, "values": {"mean_charges_e": {"Lu": 1.89, "Se": -1.29, "At": -0.6}, "mean_basin_volumes_Å3": {"Lu": 14.9, "Se": 35.7, "At": 54.1}}, "ground_state": {"method": "r²SCAN+rVV10", "program": "our DFT code", "energy_above_hull_meV_per_atom": 0, "magnetic_order": "none"}, "run_times": {"this_property": ["Our DFT code, r²SCAN+rVV10 single point with Bader charges (6 atoms, 180 k-points): 47 s on 4 vCPUs (Intel Xeon)."]}}